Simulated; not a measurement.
{"formula": "FrSb2", "space_group": "C2/m", "property": "band gap", "method": {"name": "HSE06, without phonons or spin–orbit coupling, but for the values that name the coupling", "program": "dft", "known_error": "In our tests on 27 semiconductors to which it gave under 1 eV, HSE06 missed the measured gap by 0.2 eV on average."}, "notes": ["The change that spin–orbit coupling makes to the gap is from HSE06 made self-consistent with it.", "In our tests on 16 gaps under 4 eV, HSE06 with the coupling was 0.2 eV narrower than measured on average, and it can be 1 eV narrower in an ionic crystal.", "Coordinates of k are in the reciprocal axes of the conventional cell.", "The remaining notes are on the crystal's structure and ground state.", "Nearly all the compounds of Fr from which the hull is built are copies of like elements' compounds, so a missing competing phase is likelier than usual."], "values": {"band_gap_eV": 0.97, "gap_type": "indirect", "valence_top_at": "zone-boundary point k = (1, 0, 0)", "conduction_bottom_at": "zone-boundary point k = (0, 0, 0.5)", "least_direct_gap_eV": 1.26, "least_direct_gap_at": "zone-boundary point k = (1, 0, 0)", "band_gap_with_spin_orbit_eV": 0.91, "least_direct_gap_with_spin_orbit_eV": 1.21}, "structure": {"cell": {"a": 14.881, "b": 4.197, "c": 8.876, "beta": 105.97}, "sites": [["Fr", "4i", 0.1656, 0, 0.2016], ["Sb", "4i", 0.0909, 0, 0.609], ["Sb", "4i", 0.4357, 0, 0.1927]], "relaxed_in": "r²SCAN+rVV10", "starting_structure": "a guess, made by putting other elements into another crystal's structure, with its cell estimated from like compounds, by learned potentials and a fit to DFT's volumes"}, "ground_state": {"method": "r²SCAN+rVV10", "program": "dft", "energy_above_hull_meV_per_atom": 0, "band_gap_eV": 0.71, "band_gap_with_spin_orbit_eV": 0.67, "magnetic_order": "none"}, "run_times": {"this_property": ["HSE06 single point with band energies, 2 runs (6 atoms): 9 s (16 k-points, bands at 1 k-point) and 25 s (60 k-points, bands at 6 k-points) on 16 vCPUs (Intel Xeon).", "HSE06+SOC single point with band energies (6 atoms, 16 k-points, bands at 1 k-point): 3.6 min on 32 vCPUs (Intel Xeon).", "Together these used 2.1 vCPU-hours."]}}